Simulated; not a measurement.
{"reaction": "Co(CO)3 + HCl → CoHCl(CO)3", "what": "Oxidative addition in the gas: the metal inserts into the Cl–H bond of HCl.", "about": "One reaction of two uncharged molecules in the gas. The first is a precursor for atomic layer or chemical vapour deposition, a fragment of one or the product of its earlier exchanges, and the other a co-reactant, etchant, by-product or radical that it may meet. Such reactions run where doses overlap, and are only analogues of those on a surface. The reaction was listed by rule, so the same pair may react faster in another way, and its molecules may never have been made. Each is taken as a monomer, though some, such as BH3 and many of Al's, dimerise. Formulas show which atoms are joined, and no multiple bonds.", "method": {"program": "PySCF 2.15.1, in Gaussian basis sets with density fitting. Elements beyond Kr have scalar-relativistic core potentials, and lighter ones no relativity.", "search": "The learned potential OrbMol-v2 searched each molecule's shapes, conformers and spins. It sought the path from random guesses with the bonds half made, and by drawing the free molecules together, and followed each saddle down on both sides. Isomers of one complex are taken to interconvert freely.", "structures": "The lowest few forms of each molecule and the lowest path's saddles were relaxed in ωB97X-D3(BJ), in def2-TZVP with def2-SVP on C and H. So were that path's intermediates, and the reactants' complex and the deepest one where the potential binds them by over 34 kJ/mol, in one whole spin. That functional also gave the harmonic vibrations (by finite differences), the dipoles, the Mayer bond orders and the Hirshfeld charges, whose free atoms are spherical, spin-restricted Hartree–Fock ones.", "energies": "Single points on those structures in def2-TZVPD, with no counterpoise correction. ωB97M-V is the main method, and each molecule has the spin that is lowest in it. Open shells are unrestricted, and so is a singlet saddle, pair's complex or molecule with a partly filled d shell, where ωB97X-D3(BJ) finds that lower. Those states were tested for stability only in that functional, from which the others start. The d⁰ molecules of Cr, Ru and Os were tested too, unless a doubt says otherwise, but are taken as open shells only where all four functionals prefer that by 8 kJ/mol or more, since exact exchange favours it. Other singlet molecules are restricted and untested. r²SCAN has no exact exchange, and usually puts barriers too low. Spin–orbit coupling is left out, but for the levels of free O, OH and halogen atoms, which are from separate first-order PBE0 runs in our DFT code.", "CCSD(T)": "On restricted Hartree–Fock orbitals with a frozen core, in def2-TZVPP, plus MP2's change on going to def2-QZVPP. It isn't extrapolated to a complete basis. Transition metals' outer s and p shells, and the d shells of Ga to Br and In to I, are correlated in these valence bases with no counterpoise correction, which overbinds their saddles and complexes (by up to 26 kJ/mol, or 39%, in a few tests in MP2).", "thermal_terms": "Ideal gases at 1 bar, of rigid rotors with unscaled harmonic vibrations, each in one conformer. The entropy of modes under about 100 cm⁻¹ is damped by Grimme's formula. All the methods share these terms.", "rates": "Transition-state theory from the free reactants over each saddle, with Eckart's tunnelling. That is in series with their meeting, as hard spheres 5 Å across, and with the products' parting, by detailed balance with such a meeting (or for a single product, with its falling apart at kT/h). They're forward rates, in the limit of high pressure, with any complex in a steady state. An error of 10 kJ/mol changes one eightfold at 300 °C. The shared entropies' error can be tenfold too, and isn't in the spread."}, "known_errors": ["Against measurements on small molecules, ωB97M-V missed three of our five marks. Its reaction enthalpies are off by 7 kJ/mol on average (8%) in 27 cases with no transition metal, which passed, and by 20 (24%) in 14 with one, which missed. Its 16 rates of abstraction are off threefold on average, which passed. Its 12 other rates are off twentyfold, and their changes between like cases by 106%, which missed. The worst are its only two of transition metals: Ti(NMe2)4 with NH3 is ten million times too slow, for no known reason, and Fe(CO)4 with H2, which changes spin, 20,000 times too fast. Its 20 activation energies are off by 7 kJ/mol (42%), which missed. In that order CCSD(T), which lacks that Ti case, is off by 6%, 16%, elevenfold, eightfold and 21%. Four more cases have no calculated rate. Nearly all the rates are of silanes and germanes, and none is of Mo, W, Ru, Rh or Ir, nor of an exchange between centres, a silylation, an addition to an oxo or a transfer of O.", "In 47 random cases with a rate, most of them small, a separate search from other random starts gave one over ten times higher in 1 (2%), by 300,000 times, and over ten times lower in 2.", "DFT refines only the potential's lowest saddle for a stage, unless that fails. "], "molecules": {"Co(CO)3": {"spin": "doublet", "charges_e": ["Co +0.06"], "dipole_D": 0.0, "symmetry_number": 6}, "HCl": {"spin": "singlet", "reacting_bonds": ["Cl–H 1.28 Å, order 0.99"], "charges_e": ["Cl -0.13"], "dipole_D": 1.26, "symmetry_number": 1}, "CoHCl(CO)3": {"spin": "doublet", "reacting_bonds": ["Co–Cl 2.21 Å, order 0.90", "Co–H 1.48 Å, order 0.80"], "charges_e": ["Co +0.02"], "dipole_D": 3.83, "symmetry_number": 1}}, "the_parted_bond_in_the_product": "Cl–H 3.66 Å, order 0.02", "reaction_enthalpy_at_298_K_kJ_mol": {"ωB97M-V": -70.7, "PW6B95-D3(BJ)": -56.4, "PBE0-D3(BJ)": -53.2, "r²SCAN-D4": -61.3, "CCSD(T)": -78.1, "range": "24.9 kJ/mol, 39% of their mean size", "signs": "agree"}, "of_which_zero_point_kJ_mol": 6.1, "reaction_entropy_at_298_K_J_mol_K": -128.8, "ωB97M-V_reaction_free_energy_at_1_bar_kJ_mol": {"100 °C": -22.3, "200 °C": -8.9, "300 °C": 4.5, "400 °C": 17.8}, "paths": [{"whole_spin": "doublet", "tries": 192, "path": "The lowest found. A lower one may exist.", "stages": [{"saddle_between": "the reactants' complex and the product, by descents in DFT", "imaginary_mode_cm-1": "412i", "enthalpy_over_the_free_reactants_at_298_K_kJ_mol": {"ωB97M-V": -5.5, "PW6B95-D3(BJ)": -4.7, "PBE0-D3(BJ)": -9.9, "r²SCAN-D4": -26.9, "CCSD(T)": -25.4, "range": "22.2 kJ/mol, 153% of their mean size", "signs": "agree"}, "of_which_zero_point_kJ_mol": 1.5, "entropy_at_298_K_J_mol_K": -111.8, "parting": ["Cl–H 1.30 Å, order 0.89"], "forming": ["Co–Cl 2.46 Å, order 0.33", "Co–H 2.20 Å, order 0.07"], "charge_on_the_first_reactants_atoms_e": -0.15, "spin_on_them": 0.99, "structure_Å": "Co 0.00 0.00 0.00; C -0.01 1.69 -0.67; O -0.11 2.79 -0.98; C 0.37 -0.17 1.77; O 0.53 -0.21 2.90; C -1.79 -0.46 0.01; O -2.89 -0.73 0.01; Cl 1.15 -1.65 -1.42; H 0.67 -2.08 -0.28"}], "lowest_complexes_found": [{"what": "the reactants' complex", "enthalpy_over_the_free_reactants_at_298_K_kJ_mol": {"ωB97M-V": -10.8, "PW6B95-D3(BJ)": -8.3, "PBE0-D3(BJ)": -14.7, "r²SCAN-D4": -31.7, "range": "23.4 kJ/mol, 143% of their mean size", "signs": "agree"}, "entropy_at_298_K_J_mol_K": -108.7, "parting": ["Cl–H 1.28 Å, order 0.95"], "forming": ["Co–Cl 2.37 Å, order 0.35", "Co–H 2.96 Å, order 0.00"], "charge_on_the_first_reactants_atoms_e": -0.2, "spin_on_them": 0.98}]}], "rates": {"°C": [100, 200, 300, 400], "log10_rate_constant_cm3_per_molecule_and_s": {"ωB97M-V": [-11.5, -11.6, -11.6, -11.6], "PW6B95-D3(BJ)": [-11.7, -11.7, -11.6, -11.6], "PBE0-D3(BJ)": [-10.9, -11.1, -11.2, -11.2], "r²SCAN-D4": [-9.4, -9.6, -9.8, -10.0], "CCSD(T)": [-9.5, -9.7, -9.9, -10.1], "range": [2.3, 2.1, 1.8, 1.6]}, "ωB97M-V_log10_chance_per_collision": [-2.2, -2.2, -2.3, -2.3], "ωB97M-V_limited_at_300_°C_by": "a saddle", "ωB97M-V_tunnelling_factor_at_the_highest_saddle": [1.0, 1.0, 1.0, 1.0]}, "doubts": ["A single product has to lose its energy in collisions, so at a reactor's low pressure the rate can be far lower, or the product may fall apart in another way.", "Some of these results are doubtful; see the notes after them."], "notes_on_the_results": {"doubts": ["CCSD(T) is unsure for CoHCl(CO)3, whose T1 diagnostic is 0.051.", "Its highest saddle lies below the free reactants in electronic energy, where transition-state theory overstates the rate. No barrier was sought on the way into the complex before it.", "The product's values are for its lowest isomer, whose new ligands are 164° apart. The path may end in a higher isomer that has them side by side, and no way between the two was sought."]}, "run_times": ["search over shapes, conformers and spins, with the learned potential OrbMol-v2, 3 runs (2 to 9 atoms): 10 to 27 s each on 4 vCPUs (AMD EPYC, Intel Xeon).", "ωB97X-D3(BJ) relaxations and vibrations, and single points in four functionals, in PySCF (7 atoms): 1,132 s on 16 vCPUs (AMD EPYC).", "ωB97X-D3(BJ) relaxations and vibrations, and single points in four functionals, in PySCF (2 atoms): 8 s on 4 vCPUs (AMD EPYC).", "ωB97X-D3(BJ) relaxations and vibrations, and single points in four functionals, in PySCF (9 atoms): 2,612 s on 8 vCPUs (AMD EPYC).", "search for a reaction's path, with the learned potential OrbMol-v2, 2 runs (9 atoms): 151 to 254 s each on 16 vCPUs (Intel Xeon).", "ωB97X-D3(BJ) saddle search and vibrations, and single points in four functionals, in PySCF (9 atoms): 2,824 s on 8 vCPUs (AMD EPYC).", "ωB97X-D3(BJ) relaxation of a complex, its vibrations, and single points in four functionals, in PySCF (9 atoms): 1,174 s on 8 vCPUs (AMD EPYC).", "CCSD(T) in a triple-zeta basis, and MP2 in that and a quadruple-zeta one, in PySCF, 2 runs (9 atoms): 7,914 to 12,374 s each on 32 vCPUs (AMD EPYC).", "CCSD(T) in a triple-zeta basis, and MP2 in that and a quadruple-zeta one, in PySCF (7 atoms): 3,548 s on 16 vCPUs (AMD EPYC).", "CCSD(T) in a triple-zeta basis, and MP2 in that and a quadruple-zeta one, in PySCF (2 atoms): 4 s on 4 vCPUs (AMD EPYC)."]}